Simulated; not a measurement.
{"series": "Clusters of 2 atoms on Rh(111)", "what_changes": "the metal", "about": "These values are gathered from the members' own records, and the series may have further members that aren't given here. A pair of members is compared in the methods that have both. The methods disagree on it if two put it in opposite orders, each by more than any stated margin, and it's otherwise too close to tell if one is within that margin. Signs are counted likewise. A percentage is null where the mean size is within the margin. Agreement between methods doesn't show that they're right.", "quantities": [{"quantity": "binding per atom, against lone adatoms, in eV", "methods_and_checks": ["Slab DFT in our DFT code, on the lowest flat and heaped clusters that a search with learned potentials and DFT found. Each semilocal method relaxed those, and any hybrid's or VASP's values are single points. A positive binding is a gain. One that breaks or much stretches a bond of the slab counts as reacted, and is used only where no other was found, or where most clusters react. A cluster is heaped if an atom sits on top of others, or stands over 1.2 Å above one and clearly further from the slab, so an upright one counts. Any other is called flat, and can be tilted, puckered or even three-dimensional. Either may be a saddle. This method missed our own marks against measurements. In r²SCAN+rVV10, dimers' binding on metals had a median error of 47% (0.09 eV; always guessing the measured median gives 34%), too strong in 6 of 14, with the right sign in 10 of 11 changes over 0.1 eV. Lone atoms' binding, nearly all on metals, had a median error of 26% (0.53 eV; always guessing the measured median gives 15%), too strong in 21 of 26, with the right sign in 48 of 62 changes over 0.1 eV. Whether the flat cluster of six is the lower gave the observed wetting in 50 of 59 pairs, and wrongly said 'wets' in 9 and 'does not wet' in 0, while guessing that metals alone are wetted gets 50. No nitride, silica or passivated face was among these. The search can miss a form's lowest cluster, and the slab, its mesh or a sheet's cell can be too small. A search of twice the effort from another seed, on 25 random pairs whose surface mostly stays intact, ended over 0.1 eV lower for 8 of 129 structures and as much higher for 1 (by at most 1.2 eV, or 11% of that one's binding against free atoms). It found 6 forms that the first hadn't, and missed 3. With a denser mesh (and a metal one layer thicker) or a wider sheet, the binding per atom of 12 clusters of four against free atoms moved by at most 0.09 eV (2%). Heaped less flat moved by at most 0.11 eV (10% of its mean size), but for one case whose new search missed the lowest heap, by 2.0 eV."], "members": [{"member": "Ag", "note": "Its own record lists doubts.", "PBEsol": 0.09, "r²SCAN+rVV10": 0.09, "RPBE": 0.05}, {"member": "Al", "note": "Its own record lists doubts.", "PBEsol": 0.03, "r²SCAN+rVV10": 0.03, "RPBE": 0.04}, {"member": "Au", "note": "Its own record lists doubts.", "PBEsol": 0.1, "r²SCAN+rVV10": 0.09, "RPBE": 0.03}, {"member": "Bi", "note": "Its own record lists doubts.", "PBEsol": 0.01, "r²SCAN+rVV10": 0.01, "RPBE": 0.0}, {"member": "Co", "note": "Its own record lists doubts.", "PBEsol": 0.21, "r²SCAN+rVV10": 0.13, "RPBE": 0.17}, {"member": "Cu", "note": "Its own record lists doubts.", "PBEsol": 0.13, "r²SCAN+rVV10": 0.14, "RPBE": 0.1}, {"member": "Fe", "note": "Its own record lists doubts.", "PBEsol": 0.07, "r²SCAN+rVV10": 0.07, "RPBE": 0.07}, {"member": "In", "note": "Its own record lists doubts.", "PBEsol": 0.03, "r²SCAN+rVV10": 0.03, "RPBE": 0.01}, {"member": "Ir", "note": "Its own record lists doubts.", "PBEsol": 0.54, "r²SCAN+rVV10": 0.44, "RPBE": 0.43}, {"member": "Mg", "note": "Its own record lists doubts.", "PBEsol": -0.05, "r²SCAN+rVV10": -0.03, "RPBE": -0.01}, {"member": "Mn", "note": "Its own record lists doubts.", "PBEsol": 0.07, "r²SCAN+rVV10": 0.0, "RPBE": 0.06}, {"member": "Mo", "note": "Its own record lists doubts.", "PBEsol": 0.01, "r²SCAN+rVV10": 0.01, "RPBE": 0.0}, {"member": "Nb", "note": "Its own record lists doubts.", "PBEsol": -0.2, "r²SCAN+rVV10": -0.2, "RPBE": -0.18}, {"member": "Ni", "note": "Its own record lists doubts.", "PBEsol": 0.18, "r²SCAN+rVV10": 0.14, "RPBE": 0.14}, {"member": "Pd", "note": "Its own record lists doubts.", "PBEsol": 0.15, "r²SCAN+rVV10": 0.15, "RPBE": 0.1}, {"member": "Pt", "note": "Its own record lists doubts.", "PBEsol": 0.23, "r²SCAN+rVV10": 0.21, "RPBE": 0.14}, {"member": "Re", "note": "Its own record lists doubts.", "PBEsol": 0.43, "r²SCAN+rVV10": 0.45, "RPBE": 0.39}, {"member": "Rh", "note": "Its own record lists doubts.", "PBEsol": 0.35, "r²SCAN+rVV10": 0.32, "RPBE": 0.28}, {"member": "Ru", "note": "Its own record lists doubts.", "PBEsol": 0.49, "r²SCAN+rVV10": 0.26, "RPBE": 0.36}, {"member": "Sb", "note": "Its own record lists doubts.", "PBEsol": 0.01, "r²SCAN+rVV10": 0.0, "RPBE": -0.01}, {"member": "Sn", "note": "Its own record lists doubts.", "PBEsol": 0.06, "r²SCAN+rVV10": 0.05, "RPBE": 0.04}, {"member": "Ta", "note": "Its own record lists doubts.", "PBEsol": -0.21, "r²SCAN+rVV10": -0.21, "RPBE": -0.2}, {"member": "Ti", "note": "A reacted structure lies 0.3 eV lower in PBEsol. Its own record lists doubts.", "PBEsol": -0.15, "r²SCAN+rVV10": -0.14, "RPBE": -0.11}, {"member": "W", "note": "Its own record lists doubts.", "PBEsol": -0.11, "r²SCAN+rVV10": -0.09, "RPBE": -0.13}, {"member": "Zn", "note": "Its own record lists doubts.", "PBEsol": 0.03, "r²SCAN+rVV10": 0.05, "RPBE": 0.01}], "agreement": {"margin": 0.04, "r²SCAN+rVV10 against PBEsol": {"on_each_member's_sign": {"agree": 17, "disagree": 0, "too_close_to_tell": 8}, "on_each_pair's_order": {"agree": 239, "disagree": 2, "too_close_to_tell": 59}, "mean_difference": -0.02, "mean_absolute_difference_as_percent_of_the_mean_size": 17.8, "mean_absolute_difference_in_changes_between_members_as_percent_of_their_mean_size": 21.6}, "RPBE against PBEsol": {"on_each_member's_sign": {"agree": 16, "disagree": 0, "too_close_to_tell": 9}, "on_each_pair's_order": {"agree": 231, "disagree": 0, "too_close_to_tell": 69}, "mean_difference": -0.0288, "mean_absolute_difference_as_percent_of_the_mean_size": 24.4, "mean_absolute_difference_in_changes_between_members_as_percent_of_their_mean_size": 21.5}}}, {"quantity": "energy per atom over the bulk metal, in eV", "methods_and_checks": ["Slab DFT in our DFT code, on the lowest flat and heaped clusters that a search with learned potentials and DFT found. Each semilocal method relaxed those, and any hybrid's or VASP's values are single points. A positive binding is a gain. One that breaks or much stretches a bond of the slab counts as reacted, and is used only where no other was found, or where most clusters react. A cluster is heaped if an atom sits on top of others, or stands over 1.2 Å above one and clearly further from the slab, so an upright one counts. Any other is called flat, and can be tilted, puckered or even three-dimensional. Either may be a saddle. This method missed our own marks against measurements. In r²SCAN+rVV10, dimers' binding on metals had a median error of 47% (0.09 eV; always guessing the measured median gives 34%), too strong in 6 of 14, with the right sign in 10 of 11 changes over 0.1 eV. Lone atoms' binding, nearly all on metals, had a median error of 26% (0.53 eV; always guessing the measured median gives 15%), too strong in 21 of 26, with the right sign in 48 of 62 changes over 0.1 eV. Whether the flat cluster of six is the lower gave the observed wetting in 50 of 59 pairs, and wrongly said 'wets' in 9 and 'does not wet' in 0, while guessing that metals alone are wetted gets 50. No nitride, silica or passivated face was among these. The search can miss a form's lowest cluster, and the slab, its mesh or a sheet's cell can be too small. A search of twice the effort from another seed, on 25 random pairs whose surface mostly stays intact, ended over 0.1 eV lower for 8 of 129 structures and as much higher for 1 (by at most 1.2 eV, or 11% of that one's binding against free atoms). It found 6 forms that the first hadn't, and missed 3. With a denser mesh (and a metal one layer thicker) or a wider sheet, the binding per atom of 12 clusters of four against free atoms moved by at most 0.09 eV (2%). Heaped less flat moved by at most 0.11 eV (10% of its mean size), but for one case whose new search missed the lowest heap, by 2.0 eV."], "members": [{"member": "Ag", "note": "Its own record lists doubts.", "PBEsol": 0.21, "r²SCAN+rVV10": 0.22, "RPBE": 0.0}, {"member": "Al", "note": "Its own record lists doubts.", "PBEsol": -0.98, "r²SCAN+rVV10": -1.04, "RPBE": -0.84}, {"member": "Au", "note": "Its own record lists doubts.", "PBEsol": 0.25, "r²SCAN+rVV10": 0.26, "RPBE": -0.02}, {"member": "Co", "note": "Its own record lists doubts.", "PBEsol": 1.21, "r²SCAN+rVV10": 0.94, "RPBE": 0.99}, {"member": "Cu", "note": "Its own record lists doubts.", "PBEsol": 0.52, "r²SCAN+rVV10": 0.55, "RPBE": 0.35}, {"member": "Fe", "note": "Its own record lists doubts.", "PBEsol": 0.9, "r²SCAN+rVV10": 0.54, "RPBE": 0.64}, {"member": "Ir", "note": "Its own record lists doubts.", "PBEsol": 1.98, "r²SCAN+rVV10": 1.97, "RPBE": 1.65}, {"member": "Mg", "note": "Its own record lists doubts.", "PBEsol": -0.97, "r²SCAN+rVV10": -0.98, "RPBE": -0.73}, {"member": "Mo", "note": "Its own record lists doubts.", "PBEsol": 1.45, "r²SCAN+rVV10": 1.45, "RPBE": 1.32}, {"member": "Nb", "note": "Its own record lists doubts.", "PBEsol": 0.23, "r²SCAN+rVV10": 0.14, "RPBE": 0.19}, {"member": "Ni", "note": "Its own record lists doubts.", "PBEsol": 0.99, "r²SCAN+rVV10": 0.93, "RPBE": 0.79}, {"member": "Pd", "note": "Its own record lists doubts.", "PBEsol": 0.57, "r²SCAN+rVV10": 0.58, "RPBE": 0.31}, {"member": "Pt", "note": "Its own record lists doubts.", "PBEsol": 0.96, "r²SCAN+rVV10": 0.95, "RPBE": 0.63}, {"member": "Re", "note": "Its own record lists doubts.", "PBEsol": 2.26, "r²SCAN+rVV10": 2.31, "RPBE": 2.06}, {"member": "Rh", "note": "Its own record lists doubts.", "PBEsol": 1.38, "r²SCAN+rVV10": 1.3, "RPBE": 1.07}, {"member": "Ru", "note": "Its own record lists doubts.", "PBEsol": 1.92, "r²SCAN+rVV10": 1.81, "RPBE": 1.63}, {"member": "Ta", "note": "Its own record lists doubts.", "PBEsol": 0.44, "r²SCAN+rVV10": 0.43, "RPBE": 0.41}, {"member": "Ti", "note": "A reacted structure lies 0.3 eV lower in PBEsol. Its own record lists doubts.", "PBEsol": -1.12, "r²SCAN+rVV10": -1.18, "RPBE": -0.99}, {"member": "W", "note": "Its own record lists doubts.", "PBEsol": 1.99, "r²SCAN+rVV10": 2.08, "RPBE": 1.88}, {"member": "Zn", "note": "Its own record lists doubts.", "PBEsol": -0.45, "r²SCAN+rVV10": -0.46, "RPBE": -0.51}], "agreement": {"margin": 0.04, "r²SCAN+rVV10 against PBEsol": {"on_each_member's_sign": {"agree": 20, "disagree": 0}, "on_each_pair's_order": {"agree": 179, "disagree": 0, "too_close_to_tell": 11}, "mean_difference": -0.047, "mean_absolute_difference_as_percent_of_the_mean_size": 6.4, "mean_absolute_difference_in_changes_between_members_as_percent_of_their_mean_size": 8.8}, "RPBE against PBEsol": {"on_each_member's_sign": {"agree": 18, "disagree": 0, "too_close_to_tell": 2}, "on_each_pair's_order": {"agree": 179, "disagree": 2, "too_close_to_tell": 9}, "mean_difference": -0.145, "mean_absolute_difference_as_percent_of_the_mean_size": 18.9, "mean_absolute_difference_in_changes_between_members_as_percent_of_their_mean_size": 15.5}}}, {"quantity": "heaped less flat, for the whole cluster (positive if flat is lower), in eV", "methods_and_checks": ["Slab DFT in our DFT code, on the lowest flat and heaped clusters that a search with learned potentials and DFT found. Each semilocal method relaxed those, and any hybrid's or VASP's values are single points. A positive binding is a gain. One that breaks or much stretches a bond of the slab counts as reacted, and is used only where no other was found, or where most clusters react. A cluster is heaped if an atom sits on top of others, or stands over 1.2 Å above one and clearly further from the slab, so an upright one counts. Any other is called flat, and can be tilted, puckered or even three-dimensional. Either may be a saddle. This method missed our own marks against measurements. In r²SCAN+rVV10, dimers' binding on metals had a median error of 47% (0.09 eV; always guessing the measured median gives 34%), too strong in 6 of 14, with the right sign in 10 of 11 changes over 0.1 eV. Lone atoms' binding, nearly all on metals, had a median error of 26% (0.53 eV; always guessing the measured median gives 15%), too strong in 21 of 26, with the right sign in 48 of 62 changes over 0.1 eV. Whether the flat cluster of six is the lower gave the observed wetting in 50 of 59 pairs, and wrongly said 'wets' in 9 and 'does not wet' in 0, while guessing that metals alone are wetted gets 50. No nitride, silica or passivated face was among these. The search can miss a form's lowest cluster, and the slab, its mesh or a sheet's cell can be too small. A search of twice the effort from another seed, on 25 random pairs whose surface mostly stays intact, ended over 0.1 eV lower for 8 of 129 structures and as much higher for 1 (by at most 1.2 eV, or 11% of that one's binding against free atoms). It found 6 forms that the first hadn't, and missed 3. With a denser mesh (and a metal one layer thicker) or a wider sheet, the binding per atom of 12 clusters of four against free atoms moved by at most 0.09 eV (2%). Heaped less flat moved by at most 0.11 eV (10% of its mean size), but for one case whose new search missed the lowest heap, by 2.0 eV."], "members": [{"member": "Au", "note": "Its own record lists doubts.", "PBEsol": 1.61, "r²SCAN+rVV10": 1.72, "RPBE": 1.04}, {"member": "Ir", "note": "Its own record lists doubts.", "PBEsol": 2.2, "r²SCAN+rVV10": 2.1, "RPBE": 1.57}, {"member": "Pt", "note": "Its own record lists doubts.", "PBEsol": 2.39, "r²SCAN+rVV10": 2.42, "RPBE": 1.78}, {"member": "Rh", "note": "Its own record lists doubts.", "PBEsol": 2.69, "RPBE": 2.08}, {"member": "Sb", "note": "Its own record lists doubts.", "PBEsol": 3.85, "r²SCAN+rVV10": 3.76, "RPBE": 3.25}, {"member": "Zn", "note": "Its own record lists doubts.", "PBEsol": 1.43, "r²SCAN+rVV10": 1.52, "RPBE": 0.93}], "agreement": {"margin": 0.05, "all methods": {"on_each_member's_sign": {"agree": 6, "disagree": 0}, "on_each_pair's_order": {"agree": 15, "disagree": 0}}, "RPBE against PBEsol": {"on_each_member's_sign": {"agree": 6, "disagree": 0}, "on_each_pair's_order": {"agree": 15, "disagree": 0}, "mean_difference": -0.587, "mean_absolute_difference_as_percent_of_the_mean_size": 24.8, "mean_absolute_difference_in_changes_between_members_as_percent_of_their_mean_size": 5.0}, "r²SCAN+rVV10 against PBEsol": {"on_each_member's_sign": {"agree": 5, "disagree": 0}, "on_each_pair's_order": {"agree": 10, "disagree": 0}, "mean_difference": 0.008, "mean_absolute_difference_as_percent_of_the_mean_size": 3.7, "mean_absolute_difference_in_changes_between_members_as_percent_of_their_mean_size": 10.7}}}]}